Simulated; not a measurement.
{"material": "I-4 Zr₃Te(101) on Fm-3m Li₂Se(110)", "family": "metals on semiconductors and insulators", "design": {"substrate": "Li2Se", "film": "Zr3Te", "fit": 1}, "method": "One abrupt interface between two stoichiometric slabs in vacuum, at 0 K, with the film strained to the substrate. Each crystal was relaxed beforehand in r²SCAN+rVV10 in VASP. The learned potential PET-MAD ranked its faces and endings, and with D3 chose the arrangement, and but for a ferromagnet set the film's thinning and inner displacements and each slab's far face, which DFT holds as they are. r²SCAN+rVV10 in our DFT code (PAW, 480 eV, dipole correction) relaxed up to 6 Å on each side of the interface, and the same atoms of each slab alone, for up to three pairs of endings. The values are those of the pair with the highest work of separation less what its two cuts cost in the potential. Band edges are those of the unstrained bulk crystals in HSE06, plus any spin–orbit shift from r²SCAN in VASP, lined up by the atoms' potentials in each slab's middle, and followed to the interface along any field there.", "check_against_measurements": {"summary": "The barriers were compared with published measurements on 249 pairs, whatever face was measured and with a pair's two barriers related by its measured gap, and were 0.45 eV off for electrons and 0.53 for holes (root mean square), with the largest misses on wide gaps. Their differences between two substrates under one metal beat predicting none, though for electrons only narrowly without the gaps of over 5 eV, but those between two metals on one substrate didn't: they were 0.44 eV off against 0.38, though 70% of those measured at 0.2 eV or more had the right sign. The works were compared with those of 62 pairs, mostly from liquid drops on ceramics or glass and then raised by 28% (the median by which the solid metals' calculated surface energies exceed their liquids' measured surface tensions), and were 0.76 J/m² too high on average, most of all on nitrides, SiC and diamond, and their differences were worse than predicting none (1.04 against 0.54 J/m²). The dipole is unchecked. Where two metals' barriers were calculated to differ by 0.65 eV or more, the measured difference was typically a third of that, so a ranking of metals is the calculation's, and may not hold in real contacts. The 25 electron barriers that were calculated at 0.6 eV or less, with 1.5 eV or more for holes, were 0.5 eV too low on average. About a fifth of the library was added after this comparison: most of its magnets, ordered alloys and semimetals, every crystal of over 24 atoms, and those with Pr, Nd or a noble gas. Eleven electron barriers with those metals, seven of them Cr's, were then 0.77 eV off, or 0.43 without Cr on BN, which was 2.2 eV too low. Three more were stopped unfinished.", "properties": {"electron barrier": {"bar": "missed, with an error in a change of substrate of 0.63 eV, against a bar of 0.40 and 1.31 for predicting no change", "least_change_taken_as_resolved": "0.65 eV"}, "hole barrier": {"bar": "missed, with an error in a change of substrate of 0.80 eV, against a bar of 0.40 and 1.71 for predicting no change", "least_change_taken_as_resolved": "0.8 eV"}}, "failed": {"a barrier's change between two metals on one substrate": "an error of 0.44 eV, against a bar of 0.40 and 0.38 for predicting no change", "work of separation": "an error in a change of 1.04 J/m², against a bar of 0.45 and 0.54 for predicting no change"}}, "known_limit": "Against measurements of liquid metals on crystals with a gap, this method's works of separation did worse than predicting no change. They are those of ideal, clean faces, and can be many times the measured ones, above all on diamond, SiC and nitrides. Where a line on other endings gives only their values, their warnings weren't printed. Such an ending may have a field, charge in its bands, next to no gap or rearranged atoms, as about half of those in a test of junctions did. Our DFT code often warns that a k-mesh, which is shifted off Γ, lacks the crystal's symmetry. For 107 bulk crystals with that warning, the HSE06 gaps were within 0.1 eV of VASP's. Its effect on the slabs is untested.", "warnings": ["Nothing tests whether the two crystals would react, or whether this interface could be grown. Other faces, endings or oxygen contents can give very different values."], "caution": "Some of these results are doubtful; see the notes after them.", "substrate": {"formula": "Li2Se", "space_group": "Fm-3m", "lattice_lengths_A": [5.954, 5.954, 5.954], "face": "(110)", "cells_in_the_ending": 1, "outer_planes_before_relaxing": "Li₂Se, Li₂Se at 2.1 Å", "hse06_gap_eV": 3.68, "spin_orbit_coupling_included": true, "bare_ionisation_energy_eV": 5.78, "bare_electron_affinity_eV": 2.1}, "film": {"formula": "Zr3Te", "space_group": "I-4", "lattice_lengths_A": [11.365, 11.365, 5.649], "face": "(101)", "cells_in_the_ending": 1, "outer_planes_before_relaxing": "Zr, ZrTe at 0.7 Å, ZrTe at 1.2 Å, Zr at 1.4 Å", "bare_work_function_eV": 3.35}, "fit": "2 cells of Zr₃Te(101) on 6 of Li₂Se(110), with [010] along [001], in 150.4 Å² and 258 atoms; the film is strained by +4.8% and −0.5% in the plane and −1.6% along its normal", "values": {"electron_barrier_eV": 0.87, "hole_barrier_eV": 2.81, "work_of_separation_J_per_m2": 0.9, "shortest_distance_across_A": 2.62, "interface_dipole_eV": 0.38}, "standard_errors": {}, "definitions": {"electron_barrier_eV": "The substrate's conduction edge less the Fermi level.", "hole_barrier_eV": "The Fermi level less the substrate's valence edge.", "work_of_separation_J_per_m2": "The energy to part the interface into two relaxed slabs, with the film still strained.", "shortest_distance_across_A": "The shortest distance between an atom of the substrate and one of the film.", "interface_dipole_eV": "How far joining raises the film's levels against the substrate's, from where a common vacuum level puts them."}, "search": ["the learned potential PET-MAD, with D3's dispersion, relaxed 30 placings of 3 pairs of endings, and has a work of separation of 1.14 J/m² for this one", "Li₂Se ends, before relaxing and in one cell of its face, in Li₂Se, Li₂Se at 2.1 Å", "Zr₃Te ends, before relaxing and in one cell of its face, in Zr, ZrTe at 0.7 Å, ZrTe at 1.2 Å, Zr at 1.4 Å"], "other_endings": ["in the same DFT with Zr₃Te ending in Zr, Te at 0.4 Å, Zr₂ at 1.2 Å, Zr₃ at 1.7 Å, which ranks 0.04 J/m² behind: electron barrier 0.80 eV, hole barrier 2.87 eV, dipole +0.59 eV and work of separation 0.86 J/m²", "in the same DFT with Zr₃Te ending in ZrTe, ZrTe at 0.6 Å, Zr at 0.8 Å, Zr at 1.2 Å, which ranks 0.18 J/m² behind: electron barrier 0.82 eV, hole barrier 2.86 eV, dipole +0.57 eV and work of separation 0.70 J/m²"], "bonding": "shortest distance across 2.62 Å (Zr–Se, the film's atom first); contacts within 1.17 times their covalent radii and 0.7 Å of both atoms' shortest: Zr–Se 6.0 per nm² at 2.62–3.23 Å, Te–Li 4.7 per nm² at 2.72–3.09 Å, Zr–Li 10.0 per nm² at 2.96–3.48 Å", "structure": {"cell_A": [[0.0, 11.908, 0.0], [-12.63, 0.0, 0.0], [0.0, 0.0, 46.08]], "symbols": "Li Li Se Li Li Se Li Li Se Li Li Se Li Li Se Li Li Se Li Li Se Li Li Se Li Li Se Li Li Se Li Li Se Li Li Se Li Li Se Li Li Se Li Li Se Li Li Se Li Li Se Li Li Se Li Li Se Li Li Se Li Li Se Li Li Se Li Li Se Li Li Se Li Li Se Li Li Se Li Li Se Li Li Se Li Li Se Li Li Se Li Li Se Li Li Se Li Li Se Li Li Se Li Li Se Li Li Se Li Li Se Li Li Se Li Li Se Li Li Se Li Li Se Li Li Se Li Li Se Li Li Se Li Li Se Li Li Se Li Li Se Li Li Se Li Li Se Li Li Se Li Li Se Li Li Se Li Li Se Li Li Se Zr Te Zr Zr Zr Zr Zr Zr Te Zr Zr Zr Te Te Zr Zr Zr Te Zr Zr Zr Zr Zr Zr Te Zr Zr Zr Te Te Zr Zr Zr Te Zr Zr Zr Zr Zr Zr Te Zr Zr Zr Te Te Zr Zr Zr Te Zr Zr Zr Zr Zr Zr Te Zr Zr Zr Te Te Zr Zr Zr Te Zr Zr Zr Zr Zr Zr Te Zr Zr Zr Te Te Zr Zr Zr Te Zr Zr Zr Zr Zr Zr Te Zr Zr Zr Te Te Zr Zr", "substrate_atoms": 162, "positions_from_the_learned_potential_A": [[-6.31, 1.32, 6.81], [-6.31, 4.63, 6.8], [-8.42, 11.91, 6.7], [-8.42, 4.49, 8.79], [-8.42, 1.46, 8.79], [-6.31, 2.98, 8.75], [-6.31, 1.49, 10.88], [-6.31, 4.47, 10.88], [-8.42, 11.91, 10.9], [-8.42, 4.47, 12.98], [-8.42, 1.49, 12.98], [-6.32, 2.98, 12.98], [-6.32, 1.49, 15.08], [-6.32, 4.47, 15.08], [-8.42, 0.0, 15.08], [-8.42, 4.47, 17.19], [-8.42, 1.49, 17.19], [-6.32, 2.98, 17.19], [-6.3, 1.5, 19.33], [-6.31, 4.47, 19.23], [-8.41, 0.02, 19.39], [-8.34, 4.34, 21.14], [-8.4, 1.43, 21.55], [-6.28, 2.9, 21.6], [-6.34, 1.43, 23.96], [-6.4, 4.62, 23.46], [-8.58, 11.84, 23.9], [-6.31, 7.28, 6.81], [-6.31, 10.58, 6.8], [-8.42, 5.95, 6.7], [-8.42, 10.44, 8.79], [-8.42, 7.42, 8.79], [-6.31, 8.93, 8.75], [-6.31, 7.44, 10.88], [-6.31, 10.42, 10.88], [-8.42, 5.95, 10.9], [-8.42, 10.42, 12.98], [-8.42, 7.44, 12.98], [-6.32, 8.93, 12.98], [-6.32, 7.44, 15.08], [-6.32, 10.42, 15.08], [-8.42, 5.95, 15.08], [-8.42, 10.42, 17.19], [-8.42, 7.44, 17.19], [-6.32, 8.93, 17.19], [-6.31, 7.43, 19.23], [-6.32, 10.45, 19.25], [-8.43, 5.94, 19.2], [-8.51, 10.46, 21.47], [-8.47, 7.7, 21.0], [-6.32, 8.96, 21.39], [-6.25, 7.48, 23.48], [-6.55, 10.4, 23.49], [-8.33, 6.18, 22.82], [-2.1, 1.32, 6.81], [-2.1, 4.63, 6.8], [-4.21, 11.91, 6.7], [-4.21, 4.49, 8.79], [-4.21, 1.46, 8.79], [-2.1, 2.98, 8.75], [-2.1, 1.49, 10.88], [-2.1, 4.47, 10.88], [-4.21, 11.91, 10.9], [-4.21, 4.47, 12.98], [-4.21, 1.49, 12.98], [-2.1, 2.98, 12.98], [-2.1, 1.49, 15.08], [-2.1, 4.47, 15.08], [-4.21, 0.0, 15.08], [-4.21, 4.47, 17.19], [-4.21, 1.49, 17.19], [-2.1, 2.98, 17.19], [-2.13, 1.51, 19.25], [-2.08, 4.46, 19.25], [-4.2, 0.02, 19.33], [-4.21, 4.28, 21.24], [-4.12, 1.42, 21.53], [-2.07, 3.04, 21.45], [-0.22, 2.82, 23.37], [-2.13, 4.61, 23.49], [-4.34, 11.63, 23.45], [-2.1, 7.28, 6.81], [-2.1, 10.58, 6.8], [-4.21, 5.95, 6.7], [-4.21, 10.44, 8.79], [-4.21, 7.42, 8.79], [-2.1, 8.93, 8.75], [-2.1, 7.44, 10.88], [-2.1, 10.42, 10.88], [-4.21, 5.95, 10.9], [-4.21, 10.42, 12.98], [-4.21, 7.44, 12.98], [-2.1, 8.93, 12.98], [-2.1, 7.44, 15.08], [-2.1, 10.42, 15.08], [-4.21, 5.95, 15.08], [-4.21, 10.42, 17.19], [-4.21, 7.44, 17.19], [-2.1, 8.93, 17.19], [-2.09, 7.42, 19.23], [-2.13, 10.42, 19.23], [-4.22, 5.93, 19.37], [-4.25, 10.34, 21.28], [-4.21, 7.5, 21.29], [-2.1, 8.82, 21.39], [-1.78, 7.54, 23.67], [-2.11, 10.55, 23.07], [-4.13, 5.87, 24.36], [-10.52, 1.32, 6.81], [-10.52, 4.63, 6.8], [-12.63, 11.91, 6.7], [-12.63, 4.49, 8.79], [-0.0, 1.46, 8.79], [-10.52, 2.98, 8.75], [-10.52, 1.49, 10.88], [-10.52, 4.47, 10.88], [-12.63, 11.91, 10.9], [0.0, 4.47, 12.98], [0.0, 1.49, 12.98], [-10.53, 2.98, 12.98], [-10.53, 1.49, 15.08], [-10.53, 4.47, 15.08], [0.0, 0.0, 15.08], [0.0, 4.47, 17.19], [0.0, 1.49, 17.19], [-10.53, 2.98, 17.19], [-10.5, 1.48, 19.25], [-10.53, 4.47, 19.22], [-0.02, 11.9, 19.26], [-12.62, 4.51, 21.25], [-0.03, 1.48, 21.18], [-10.54, 2.92, 21.42], [-10.47, 1.55, 23.68], [-10.32, 4.77, 23.0], [-0.15, 0.24, 23.4], [-10.52, 7.28, 6.81], [-10.52, 10.58, 6.8], [-12.63, 5.95, 6.7], [-12.63, 10.44, 8.79], [-0.0, 7.42, 8.79], [-10.52, 8.93, 8.75], [-10.52, 7.44, 10.88], [-10.52, 10.42, 10.88], [-12.63, 5.95, 10.9], [0.0, 10.42, 12.98], [0.0, 7.44, 12.98], [-10.53, 8.93, 12.98], [-10.53, 7.44, 15.08], [-10.53, 10.42, 15.08], [0.0, 5.95, 15.08], [0.0, 10.42, 17.19], [0.0, 7.44, 17.19], [-10.53, 8.93, 17.19], [-10.57, 7.44, 19.2], [-10.52, 10.45, 19.23], [-12.62, 5.96, 19.26], [-0.04, 10.41, 21.25], [-12.6, 7.38, 21.34], [-10.61, 9.02, 21.36], [-10.64, 7.57, 23.42], [-10.77, 10.57, 23.45], [-12.53, 5.79, 23.45], [-7.23, 7.61, 39.38], [-5.36, 11.69, 39.36], [-8.78, 5.24, 38.61], [-7.03, 2.01, 38.29], [-10.11, 8.25, 38.31], [-7.74, 10.43, 38.09], [-11.35, 2.9, 37.95], [-12.1, 11.31, 37.56], [-9.45, 0.78, 37.28], [-7.89, 7.3, 36.46], [-4.71, 0.05, 36.41], [-8.61, 3.68, 36.15], [-5.73, 2.89, 35.97], [-6.53, 9.74, 35.62], [-9.55, 10.21, 35.49], [-7.51, 0.67, 35.0], [-10.84, 1.52, 34.72], [-2.68, 11.8, 34.16], [-12.52, 11.04, 33.86], [-4.65, 2.03, 33.43], [-7.7, 8.42, 33.34], [-5.19, 10.54, 33.23], [-8.69, 2.93, 32.98], [-9.57, 11.27, 32.66], [-6.93, 0.77, 32.08], [-11.71, 1.31, 31.63], [-2.19, 0.11, 31.32], [-6.14, 3.69, 31.12], [-9.61, 8.82, 31.0], [-10.35, 3.76, 30.7], [-7.05, 10.11, 30.53], [-4.95, 0.58, 29.95], [-8.37, 1.55, 29.69], [-0.16, 11.78, 29.16], [-10.0, 11.01, 28.84], [-8.47, 7.97, 28.42], [-11.44, 2.44, 28.36], [-9.0, 4.64, 28.23], [-6.23, 2.98, 28.01], [-7.05, 11.18, 27.75], [-4.58, 0.88, 26.99], [-9.16, 1.24, 26.63], [-12.22, 0.05, 26.27], [-9.8, 9.64, 26.22], [-6.98, 8.76, 25.92], [-7.86, 3.7, 25.64], [-4.45, 10.1, 25.82], [-2.39, 0.66, 25.21], [-0.91, 1.66, 39.38], [-11.67, 5.74, 39.36], [-2.47, 11.19, 38.61], [-0.72, 7.97, 38.29], [-3.8, 2.3, 38.31], [-1.42, 4.47, 38.09], [-5.04, 8.85, 37.95], [-5.79, 5.36, 37.56], [-3.14, 6.74, 37.28], [-1.58, 1.35, 36.46], [-11.02, 6.01, 36.41], [-2.29, 9.63, 36.15], [-12.05, 8.84, 35.97], [-0.22, 3.79, 35.62], [-3.24, 4.25, 35.49], [-1.2, 6.62, 35.0], [-4.53, 7.48, 34.72], [-9.0, 5.84, 34.16], [-6.2, 5.08, 33.86], [-10.96, 7.98, 33.43], [-1.38, 2.47, 33.34], [-11.5, 4.59, 33.23], [-2.38, 8.88, 32.98], [-3.26, 5.31, 32.66], [-0.62, 6.73, 32.08], [-5.39, 7.26, 31.63], [-8.5, 6.06, 31.32], [-12.45, 9.65, 31.12], [-3.3, 2.87, 31.0], [-4.04, 9.71, 30.7], [-0.74, 4.15, 30.53], [-11.27, 6.53, 29.96], [-2.06, 7.55, 29.74], [-6.51, 5.83, 29.25], [-3.73, 5.07, 28.92], [-2.18, 1.99, 28.46], [-5.14, 8.39, 28.38], [-2.71, 10.65, 28.22], [-12.55, 8.96, 27.98], [-0.84, 5.28, 27.78], [-10.94, 6.81, 26.99], [-2.91, 7.31, 26.79], [-5.96, 5.95, 26.48], [-3.59, 3.73, 26.25], [-0.79, 2.87, 26.05], [-1.52, 9.69, 25.65], [-10.82, 4.07, 25.88], [-8.66, 6.48, 25.38]], "relaxed_positions_A": [[-6.31, 1.32, 6.81], [-6.31, 4.63, 6.8], [-8.42, 11.91, 6.7], [-8.42, 4.49, 8.79], [-8.42, 1.46, 8.79], [-6.31, 2.98, 8.75], [-6.31, 1.49, 10.88], [-6.31, 4.47, 10.88], [-8.42, 11.91, 10.9], [-8.42, 4.47, 12.98], [-8.42, 1.49, 12.98], [-6.32, 2.98, 12.98], [-6.32, 1.49, 15.08], [-6.32, 4.47, 15.08], [-8.42, 0.0, 15.08], [-8.42, 4.47, 17.19], [-8.42, 1.49, 17.19], [-6.32, 2.98, 17.19], [-6.29, 1.51, 19.38], [-6.29, 4.45, 19.31], [-8.4, 0.02, 19.35], [-8.36, 4.37, 21.18], [-8.33, 1.46, 21.64], [-6.26, 2.98, 21.49], [-6.28, 1.26, 24.45], [-6.46, 4.58, 23.51], [-8.49, 11.89, 23.81], [-6.31, 7.28, 6.81], [-6.31, 10.58, 6.8], [-8.42, 5.95, 6.7], [-8.42, 10.44, 8.79], [-8.42, 7.42, 8.79], [-6.31, 8.93, 8.75], [-6.31, 7.44, 10.88], [-6.31, 10.42, 10.88], [-8.42, 5.95, 10.9], [-8.42, 10.42, 12.98], [-8.42, 7.44, 12.98], [-6.32, 8.93, 12.98], [-6.32, 7.44, 15.08], [-6.32, 10.42, 15.08], [-8.42, 5.95, 15.08], [-8.42, 10.42, 17.19], [-8.42, 7.44, 17.19], [-6.32, 8.93, 17.19], [-6.3, 7.43, 19.28], [-6.32, 10.44, 19.3], [-8.43, 5.96, 19.19], [-8.49, 10.5, 21.53], [-8.47, 7.68, 21.1], [-6.31, 8.94, 21.4], [-6.32, 7.46, 23.55], [-6.52, 10.39, 23.53], [-8.39, 6.13, 22.88], [-2.1, 1.32, 6.81], [-2.1, 4.63, 6.8], [-4.21, 11.91, 6.7], [-4.21, 4.49, 8.79], [-4.21, 1.46, 8.79], [-2.1, 2.98, 8.75], [-2.1, 1.49, 10.88], [-2.1, 4.47, 10.88], [-4.21, 11.91, 10.9], [-4.21, 4.47, 12.98], [-4.21, 1.49, 12.98], [-2.1, 2.98, 12.98], [-2.1, 1.49, 15.08], [-2.1, 4.47, 15.08], [-4.21, 0.0, 15.08], [-4.21, 4.47, 17.19], [-4.21, 1.49, 17.19], [-2.1, 2.98, 17.19], [-2.14, 1.52, 19.31], [-2.09, 4.47, 19.29], [-4.2, 0.01, 19.32], [-4.19, 4.36, 21.38], [-4.13, 1.47, 21.65], [-2.05, 3.04, 21.42], [-0.08, 2.85, 23.46], [-2.13, 4.52, 23.6], [-4.3, 11.63, 23.51], [-2.1, 7.28, 6.81], [-2.1, 10.58, 6.8], [-4.21, 5.95, 6.7], [-4.21, 10.44, 8.79], [-4.21, 7.42, 8.79], [-2.1, 8.93, 8.75], [-2.1, 7.44, 10.88], [-2.1, 10.42, 10.88], [-4.21, 5.95, 10.9], [-4.21, 10.42, 12.98], [-4.21, 7.44, 12.98], [-2.1, 8.93, 12.98], [-2.1, 7.44, 15.08], [-2.1, 10.42, 15.08], [-4.21, 5.95, 15.08], [-4.21, 10.42, 17.19], [-4.21, 7.44, 17.19], [-2.1, 8.93, 17.19], [-2.09, 7.43, 19.28], [-2.12, 10.42, 19.28], [-4.2, 5.96, 19.35], [-4.25, 10.36, 21.34], [-4.21, 7.49, 21.41], [-2.09, 8.85, 21.4], [-1.78, 7.5, 23.73], [-2.08, 10.52, 23.18], [-4.18, 5.88, 24.33], [-10.52, 1.32, 6.81], [-10.52, 4.63, 6.8], [-12.63, 11.91, 6.7], [-12.63, 4.49, 8.79], [-0.0, 1.46, 8.79], [-10.52, 2.98, 8.75], [-10.52, 1.49, 10.88], [-10.52, 4.47, 10.88], [-12.63, 11.91, 10.9], [0.0, 4.47, 12.98], [0.0, 1.49, 12.98], [-10.53, 2.98, 12.98], [-10.53, 1.49, 15.08], [-10.53, 4.47, 15.08], [0.0, 0.0, 15.08], [0.0, 4.47, 17.19], [0.0, 1.49, 17.19], [-10.53, 2.98, 17.19], [-10.49, 1.48, 19.3], [-10.53, 4.47, 19.27], [-0.02, 11.91, 19.25], [-12.64, 4.53, 21.27], [-0.03, 1.48, 21.24], [-10.54, 2.93, 21.4], [-10.41, 1.53, 23.69], [-10.37, 4.7, 23.14], [-0.14, 0.24, 23.43], [-10.52, 7.28, 6.81], [-10.52, 10.58, 6.8], [-12.63, 5.95, 6.7], [-12.63, 10.44, 8.79], [-0.0, 7.42, 8.79], [-10.52, 8.93, 8.75], [-10.52, 7.44, 10.88], [-10.52, 10.42, 10.88], [-12.63, 5.95, 10.9], [0.0, 10.42, 12.98], [0.0, 7.44, 12.98], [-10.53, 8.93, 12.98], [-10.53, 7.44, 15.08], [-10.53, 10.42, 15.08], [0.0, 5.95, 15.08], [0.0, 10.42, 17.19], [0.0, 7.44, 17.19], [-10.53, 8.93, 17.19], [-10.56, 7.46, 19.26], [-10.52, 10.45, 19.28], [-12.62, 5.97, 19.23], [-0.02, 10.45, 21.34], [-12.61, 7.38, 21.38], [-10.6, 9.03, 21.38], [-10.63, 7.56, 23.46], [-10.69, 10.61, 23.53], [-12.57, 5.8, 23.41], [-7.29, 7.56, 39.46], [-5.42, 11.64, 39.44], [-8.84, 5.19, 38.69], [-7.09, 1.96, 38.38], [-10.17, 8.2, 38.4], [-7.8, 10.38, 38.17], [-11.42, 2.85, 38.03], [-12.16, 11.26, 37.65], [-9.51, 0.73, 37.37], [-7.95, 7.25, 36.55], [-4.77, 0.0, 36.5], [-8.67, 3.63, 36.24], [-5.79, 2.84, 36.05], [-6.59, 9.69, 35.7], [-9.61, 10.16, 35.57], [-7.57, 0.62, 35.09], [-10.9, 1.47, 34.8], [-2.74, 11.75, 34.25], [-12.58, 10.99, 33.95], [-4.71, 1.98, 33.51], [-7.76, 8.37, 33.43], [-5.25, 10.49, 33.32], [-8.75, 2.88, 33.06], [-9.63, 11.22, 32.74], [-6.99, 0.72, 32.16], [-11.77, 1.26, 31.72], [-2.25, 0.06, 31.4], [-6.2, 3.64, 31.21], [-9.67, 8.77, 31.08], [-10.41, 3.71, 30.79], [-7.11, 10.06, 30.61], [-5.02, 0.5, 30.0], [-8.41, 1.5, 29.78], [-0.21, 11.78, 29.23], [-10.06, 11.0, 28.94], [-8.53, 7.89, 28.48], [-11.48, 2.44, 28.43], [-8.97, 4.55, 28.33], [-6.19, 2.94, 28.1], [-7.02, 11.12, 27.85], [-4.61, 0.86, 27.02], [-9.2, 1.2, 26.72], [-12.18, 0.14, 26.32], [-9.86, 9.62, 26.36], [-7.06, 8.79, 25.94], [-7.81, 3.66, 25.74], [-4.48, 10.06, 25.87], [-2.38, 0.67, 25.3], [-0.97, 1.61, 39.46], [-11.74, 5.69, 39.44], [-2.53, 11.14, 38.69], [-0.78, 7.92, 38.38], [-3.86, 2.25, 38.4], [-1.48, 4.42, 38.17], [-5.1, 8.8, 38.03], [-5.85, 5.31, 37.65], [-3.2, 6.69, 37.37], [-1.64, 1.3, 36.55], [-11.08, 5.95, 36.5], [-2.35, 9.58, 36.24], [-12.11, 8.79, 36.05], [-0.28, 3.74, 35.7], [-3.3, 4.2, 35.57], [-1.26, 6.57, 35.09], [-4.59, 7.43, 34.8], [-9.06, 5.79, 34.25], [-6.26, 5.03, 33.95], [-11.02, 7.93, 33.51], [-1.44, 2.42, 33.43], [-11.56, 4.54, 33.32], [-2.44, 8.83, 33.06], [-3.32, 5.26, 32.74], [-0.68, 6.68, 32.16], [-5.45, 7.21, 31.72], [-8.56, 6.01, 31.4], [-12.51, 9.6, 31.21], [-3.36, 2.82, 31.08], [-4.1, 9.66, 30.79], [-0.8, 4.1, 30.61], [-11.34, 6.44, 30.01], [-2.13, 7.52, 29.84], [-6.53, 5.84, 29.33], [-3.76, 5.06, 29.02], [-2.22, 1.97, 28.5], [-5.19, 8.39, 28.43], [-2.75, 10.59, 28.28], [-12.56, 8.9, 28.12], [-0.87, 5.26, 27.87], [-11.02, 6.8, 26.99], [-2.92, 7.23, 26.89], [-5.98, 5.97, 26.55], [-3.59, 3.78, 26.31], [-0.81, 2.93, 26.08], [-1.51, 9.65, 25.73], [-10.76, 3.97, 26.03], [-8.7, 6.45, 25.46]], "largest_force_eV_per_A": 0.056}, "notes_on_the_results": {"warnings": ["The interface has rearranged, moving an atom of Li in Li₂Se by 2.4 Å. The work includes that, and another search could end elsewhere."]}, "run_times": ["structure search with the learned potential PET-MAD and D3 (258 atoms): 420 s on 16 vCPUs (AMD EPYC).", "r²SCAN+rVV10 potentials and edges of a bulk crystal in our DFT code (3 atoms): 9 s on 16 vCPUs (AMD EPYC).", "HSE06 band edges of a bulk crystal in our DFT code (3 atoms): 5 s on 16 vCPUs (AMD EPYC).", "r²SCAN+rVV10 relaxation of a slab in our DFT code, 7 runs (96 to 258 atoms): 81 to 1,769 s each on 16 vCPUs (AMD EPYC, Intel Xeon).", "r²SCAN+rVV10 single point of a slab in our DFT code, 3 runs (258 atoms): 445 to 651 s each on 60 vCPUs (AMD EPYC).", "r²SCAN+rVV10 single point of a slab in our DFT code, 4 runs (96 to 162 atoms): 126 to 784 s each on 16 vCPUs (AMD EPYC, Intel Xeon)."]}